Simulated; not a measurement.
{"series": "added HF, on a rearranged form of amorphous InGaZnO₄ with OH", "what_changes": "the coverage", "about": "These values are gathered from the members' own records, and the series may have further members that aren't given here. A pair of members is compared in the methods that have both. The methods disagree on it if two put it in opposite orders, each by more than any stated margin, and it's otherwise too close to tell if one is within that margin. Signs are counted likewise. A percentage is null where the mean size is within the margin. Agreement between methods doesn't show that they're right.", "quantities": [{"quantity": "the mean energy of HF(g) → HF(surface, split or whole), in eV", "methods_and_checks": ["r²SCAN+rVV10, on the lowest structures that a search on learned potentials and DFT's relaxations found. A mean or a change counts from the starting surface. RPBE, rev-vdW-DF2 and HSE06 are single points on the r²SCAN+rVV10 structures and lattice, and of those only rev-vdW-DF2 has dispersion. The cell keeps the untreated lattice, so a modified layer can be strained. Energies have no zero-point, thermal or spin–orbit terms, and none is a barrier. These values haven't been checked against measurements. The starting surface is a rearranged form, which a search with nothing added found below the surface as it was first made."], "members": [{"member": "0.9 per nm²", "note": "The added atoms lie on the surface, and break none of its back bonds. Still whole: 0 of the 1 HF. New bonds among the surface's own atoms: 2 Ga–O.", "r²SCAN+rVV10": -1.6, "RPBE": -0.77, "rev-vdW-DF2": -1.29, "HSE06": -1.23}, {"member": "1.7 per nm²", "note": "Back bonds broken in the cell: 1. Added atoms that lie beneath a neighbour, other than H on N, O or a halogen: 0. Still whole: 0 of the 2 HF.", "r²SCAN+rVV10": -1.58, "RPBE": -1.09, "rev-vdW-DF2": -1.37, "HSE06": -1.38}, {"member": "3.4 per nm²", "note": "Back bonds broken in the cell: 3 (1 of them to the starting surface's bridging OH, NHₓ or F). Added atoms that lie beneath a neighbour, other than H on N, O or a halogen: 0. Still whole: 0 of the 4 HF. New bonds among the surface's own atoms: 1 Ga–O. Formed, and still on the surface: 1 H₂O (1 bonded to an atom of the surface).", "r²SCAN+rVV10": -1.48, "RPBE": -0.75, "rev-vdW-DF2": -1.25, "HSE06": -1.16}, {"member": "5.2 per nm²", "note": "Back bonds broken in the cell: 7 (3 of them to the starting surface's bridging OH, NHₓ or F). Added atoms that lie beneath a neighbour, other than H on N, O or a halogen: 0. Still whole: 0 of the 6 HF. New bonds among the surface's own atoms: 1 In–O and 1 Ga–O. Formed, and still on the surface: 3 H₂O (3 bonded to an atom of the surface).", "r²SCAN+rVV10": -1.35, "RPBE": -0.74, "rev-vdW-DF2": -1.14, "HSE06": -1.06}, {"member": "6.9 per nm²", "note": "Back bonds broken in the cell: 8 (4 of them to the starting surface's bridging OH, NHₓ or F). Added atoms that lie beneath a neighbour, other than H on N, O or a halogen: 2. Atoms other than H, N, O, S and halogens that lie over 1.2 Å from the starting places that they best match: 1 Ga (up to 1.9 Å) and 1 Zn (up to 2.8 Å). Still whole: 0 of the 8 HF. New bonds among the surface's own atoms: 1 Zn–O. New bonds to the starting surface's terminal groups aren't counted, though those can take part. Formed, and still on the surface: 4 H₂O (3 bonded to an atom of the surface).", "r²SCAN+rVV10": -1.28, "RPBE": -0.72, "rev-vdW-DF2": -1.1, "HSE06": -1.03}], "agreement": {"margin": 0.03, "all methods": {"on_each_member's_sign": {"agree": 5, "disagree": 0}, "on_each_pair's_order": {"agree": 4, "disagree": 0, "too_close_to_tell": 6}}, "RPBE against r²SCAN+rVV10": {"on_each_member's_sign": {"agree": 5, "disagree": 0}, "on_each_pair's_order": {"agree": 4, "disagree": 0, "too_close_to_tell": 6}, "mean_difference": 0.644, "mean_absolute_difference_as_percent_of_the_mean_size": 44.2, "mean_absolute_difference_in_changes_between_members_as_percent_of_their_mean_size": 97.7}, "rev-vdW-DF2 against r²SCAN+rVV10": {"on_each_member's_sign": {"agree": 5, "disagree": 0}, "on_each_pair's_order": {"agree": 9, "disagree": 0, "too_close_to_tell": 1}, "mean_difference": 0.228, "mean_absolute_difference_as_percent_of_the_mean_size": 15.6, "mean_absolute_difference_in_changes_between_members_as_percent_of_their_mean_size": 32.2}, "HSE06 against r²SCAN+rVV10": {"on_each_member's_sign": {"agree": 5, "disagree": 0}, "on_each_pair's_order": {"agree": 8, "disagree": 0, "too_close_to_tell": 2}, "mean_difference": 0.286, "mean_absolute_difference_as_percent_of_the_mean_size": 19.6, "mean_absolute_difference_in_changes_between_members_as_percent_of_their_mean_size": 47.1}}}, {"quantity": "the rise of the vacuum level over the slab's inside, in eV", "methods_and_checks": [{"for": ["0.9 per nm²"], "about": "r²SCAN+rVV10, on the lowest structures that a search on learned potentials and DFT's relaxations found. A mean or a change counts from the starting surface. RPBE, rev-vdW-DF2 and HSE06 are single points on the r²SCAN+rVV10 structures and lattice, and of those only rev-vdW-DF2 has dispersion. The cell keeps the untreated lattice, so a modified layer can be strained. Energies have no zero-point, thermal or spin–orbit terms, and none is a barrier. These values haven't been checked against measurements. The starting surface is a rearranged form, which a search with nothing added found below the surface as it was first made."}, {"for": ["1.7 per nm²", "3.4 per nm²", "5.2 per nm²", "6.9 per nm²"], "about": "r²SCAN+rVV10, on the lowest structures that a search on learned potentials and DFT's relaxations found. A mean or a change counts from the starting surface. RPBE, rev-vdW-DF2 and HSE06 are single points on the r²SCAN+rVV10 structures and lattice, and of those only rev-vdW-DF2 has dispersion. The cell keeps the untreated lattice, so a modified layer can be strained. Energies have no zero-point, thermal or spin–orbit terms, and none is a barrier. These values haven't been checked against measurements. The starting surface is a rearranged form, which a search with nothing added found below the surface as it was first made. A rebuilt layer's shift of levels depends on the structure that its search ended in, which all the methods share. In 76 such layers a second search moved it by a mean 22% (0.24 eV) in r²SCAN+rVV10, and by up to 2 eV, with a change of sign. It moved 78 plain overlayers' shifts by a mean 4%, and seven of those by 0.05 to 0.5 eV."}], "members": [{"member": "0.9 per nm²", "r²SCAN+rVV10": 0.11, "RPBE": 0.12, "rev-vdW-DF2": 0.11, "HSE06": 0.11}, {"member": "1.7 per nm²", "r²SCAN+rVV10": 0.01, "RPBE": 0.03, "rev-vdW-DF2": 0.02, "HSE06": 0.0}, {"member": "3.4 per nm²", "r²SCAN+rVV10": 0.58, "RPBE": 0.57, "rev-vdW-DF2": 0.56, "HSE06": 0.61}, {"member": "5.2 per nm²", "r²SCAN+rVV10": 0.82, "RPBE": 0.8, "rev-vdW-DF2": 0.79, "HSE06": 0.87}, {"member": "6.9 per nm²", "r²SCAN+rVV10": 0.47, "RPBE": 0.47, "rev-vdW-DF2": 0.48, "HSE06": 0.48}], "agreement": {"margin": 0.03, "all methods": {"on_each_member's_sign": {"agree": 4, "disagree": 0, "too_close_to_tell": 1}, "on_each_pair's_order": {"agree": 10, "disagree": 0}}, "RPBE against r²SCAN+rVV10": {"on_each_member's_sign": {"agree": 4, "disagree": 0, "too_close_to_tell": 1}, "on_each_pair's_order": {"agree": 10, "disagree": 0}, "mean_difference": 0.0, "mean_absolute_difference_as_percent_of_the_mean_size": 3.0, "mean_absolute_difference_in_changes_between_members_as_percent_of_their_mean_size": 4.8}, "rev-vdW-DF2 against r²SCAN+rVV10": {"on_each_member's_sign": {"agree": 4, "disagree": 0, "too_close_to_tell": 1}, "on_each_pair's_order": {"agree": 10, "disagree": 0}, "mean_difference": -0.006, "mean_absolute_difference_as_percent_of_the_mean_size": 3.5, "mean_absolute_difference_in_changes_between_members_as_percent_of_their_mean_size": 5.3}, "HSE06 against r²SCAN+rVV10": {"on_each_member's_sign": {"agree": 4, "disagree": 0, "too_close_to_tell": 1}, "on_each_pair's_order": {"agree": 10, "disagree": 0}, "mean_difference": 0.016, "mean_absolute_difference_as_percent_of_the_mean_size": 5.0, "mean_absolute_difference_in_changes_between_members_as_percent_of_their_mean_size": 7.2}}}, {"quantity": "the energy to take off H₂O(g), in eV", "methods_and_checks": ["r²SCAN+rVV10. Each value is one local removal from the lowest structure that a search found, with ligands from within 5 Å. What stays behind was only relaxed, so a value is an upper bound, and can jump by several eV between members with the atom that was within reach and how well its hole heals. All the methods share those structures, so their agreement doesn't make such a jump a trend in etching. None has been checked against a measurement. RPBE, rev-vdW-DF2 and HSE06 are single points on the r²SCAN+rVV10 structures and lattice, and of those only rev-vdW-DF2 has dispersion. The cell keeps the untreated lattice, so a modified layer can be strained. Energies have no zero-point, thermal or spin–orbit terms, and none is a barrier."], "members": [{"member": "0.9 per nm²", "note": "Bonds cut: 2 Ga–O and 1 O–H. It had 1 of its 2 ligands, and took 1 from other atoms. With the rest in its lowest known form it would be 1.22 eV in r²SCAN+rVV10.", "r²SCAN+rVV10": 1.88, "RPBE": 1.0, "rev-vdW-DF2": 1.55, "HSE06": 1.58}, {"member": "1.7 per nm²", "note": "Bonds cut: 2 Zn–O and 1 O–H. It had 1 of its 2 ligands, and took 1 from other atoms. With the rest in its lowest known form it would be 1.67 eV in r²SCAN+rVV10.", "r²SCAN+rVV10": 2.13, "RPBE": 1.62, "rev-vdW-DF2": 1.91, "HSE06": 2.02}, {"member": "3.4 per nm²", "note": "Bonds cut: 1 In–O, 1 Ga–O and 1 O–H. It had 1 of its 2 ligands, and took 1 from other atoms.", "r²SCAN+rVV10": 1.28, "RPBE": 0.68, "rev-vdW-DF2": 1.14, "HSE06": 1.07}, {"member": "5.2 per nm²", "note": "Bonds cut: 1 Zn–O. It had 2 of its 2 ligands already.", "r²SCAN+rVV10": 1.15, "RPBE": 0.46, "rev-vdW-DF2": 0.96, "HSE06": 0.84}, {"member": "6.9 per nm²", "note": "Bonds cut: none. It had 2 of its 2 ligands already.", "r²SCAN+rVV10": 1.01, "RPBE": 0.59, "rev-vdW-DF2": 0.94, "HSE06": 0.83}], "agreement": {"margin": 0.03, "all methods": {"on_each_member's_sign": {"agree": 5, "disagree": 0}, "on_each_pair's_order": {"agree": 9, "disagree": 1}}, "RPBE against r²SCAN+rVV10": {"on_each_member's_sign": {"agree": 5, "disagree": 0}, "on_each_pair's_order": {"agree": 9, "disagree": 1}, "mean_difference": -0.62, "mean_absolute_difference_as_percent_of_the_mean_size": 41.6, "mean_absolute_difference_in_changes_between_members_as_percent_of_their_mean_size": 37.0}, "rev-vdW-DF2 against r²SCAN+rVV10": {"on_each_member's_sign": {"agree": 5, "disagree": 0}, "on_each_pair's_order": {"agree": 9, "disagree": 0, "too_close_to_tell": 1}, "mean_difference": -0.19, "mean_absolute_difference_as_percent_of_the_mean_size": 12.8, "mean_absolute_difference_in_changes_between_members_as_percent_of_their_mean_size": 20.2}, "HSE06 against r²SCAN+rVV10": {"on_each_member's_sign": {"agree": 5, "disagree": 0}, "on_each_pair's_order": {"agree": 9, "disagree": 0, "too_close_to_tell": 1}, "mean_difference": -0.222, "mean_absolute_difference_as_percent_of_the_mean_size": 14.9, "mean_absolute_difference_in_changes_between_members_as_percent_of_their_mean_size": 17.5}}}, {"quantity": "the energy to take off ZnF₂(g), in eV", "methods_and_checks": ["r²SCAN+rVV10. Each value is one local removal from the lowest structure that a search found, with ligands from within 5 Å. What stays behind was only relaxed, so a value is an upper bound, and can jump by several eV between members with the atom that was within reach and how well its hole heals. All the methods share those structures, so their agreement doesn't make such a jump a trend in etching. None has been checked against a measurement. RPBE, rev-vdW-DF2 and HSE06 are single points on the r²SCAN+rVV10 structures and lattice, and of those only rev-vdW-DF2 has dispersion. The cell keeps the untreated lattice, so a modified layer can be strained. Energies have no zero-point, thermal or spin–orbit terms, and none is a barrier."], "members": [{"member": "1.7 per nm²", "note": "Bonds cut: 4 Zn–O and 2 Ga–F. It had none of its 2 ligands, and took 2 from other atoms.", "r²SCAN+rVV10": 4.2, "RPBE": 2.97, "rev-vdW-DF2": 3.63, "HSE06": 3.77}, {"member": "3.4 per nm²", "note": "Bonds cut: 4 Zn–O, 1 In–F, 1 Ga–F and 1 Zn–F. It had 1 of its 2 ligands, and took 1 from other atoms. With the rest in its lowest known form it would be 4.02 eV in r²SCAN+rVV10.", "r²SCAN+rVV10": 4.52, "RPBE": 1.89, "rev-vdW-DF2": 3.46, "HSE06": 3.46}, {"member": "5.2 per nm²", "note": "Bonds cut: 3 Zn–O, 1 Zn–F and 1 Ga–F. It had 2 of its 2 ligands already.", "r²SCAN+rVV10": 3.69, "RPBE": 1.76, "rev-vdW-DF2": 2.9, "HSE06": 2.93}, {"member": "6.9 per nm²", "note": "Bonds cut: 4 Zn–O and 2 In–F. It had 2 of its 2 ligands already. With the rest in its lowest known form it would be 3.04 eV in r²SCAN+rVV10.", "r²SCAN+rVV10": 3.43, "RPBE": 1.33, "rev-vdW-DF2": 2.64, "HSE06": 2.51}], "agreement": {"margin": 0.03, "all methods": {"on_each_member's_sign": {"agree": 4, "disagree": 0}, "on_each_pair's_order": {"agree": 5, "disagree": 1}}, "RPBE against r²SCAN+rVV10": {"on_each_member's_sign": {"agree": 4, "disagree": 0}, "on_each_pair's_order": {"agree": 5, "disagree": 1}, "mean_difference": -1.97, "mean_absolute_difference_as_percent_of_the_mean_size": 49.8, "mean_absolute_difference_in_changes_between_members_as_percent_of_their_mean_size": 115.6}, "rev-vdW-DF2 against r²SCAN+rVV10": {"on_each_member's_sign": {"agree": 4, "disagree": 0}, "on_each_pair's_order": {"agree": 5, "disagree": 1}, "mean_difference": -0.802, "mean_absolute_difference_as_percent_of_the_mean_size": 20.3, "mean_absolute_difference_in_changes_between_members_as_percent_of_their_mean_size": 38.9}, "HSE06 against r²SCAN+rVV10": {"on_each_member's_sign": {"agree": 4, "disagree": 0}, "on_each_pair's_order": {"agree": 5, "disagree": 1}, "mean_difference": -0.792, "mean_absolute_difference_as_percent_of_the_mean_size": 20.0, "mean_absolute_difference_in_changes_between_members_as_percent_of_their_mean_size": 54.2}}}, {"quantity": "the energy to take off InF₃(g), in eV", "methods_and_checks": ["r²SCAN+rVV10. Each value is one local removal from the lowest structure that a search found, with ligands from within 5 Å. What stays behind was only relaxed, so a value is an upper bound, and can jump by several eV between members with the atom that was within reach and how well its hole heals. All the methods share those structures, so their agreement doesn't make such a jump a trend in etching. None has been checked against a measurement. RPBE, rev-vdW-DF2 and HSE06 are single points on the r²SCAN+rVV10 structures and lattice, and of those only rev-vdW-DF2 has dispersion. The cell keeps the untreated lattice, so a modified layer can be strained. Energies have no zero-point, thermal or spin–orbit terms, and none is a barrier."], "members": [{"member": "3.4 per nm²", "note": "Bonds cut: 6 In–O, 1 In–F, 2 Ga–F and 2 Zn–F. It had none of its 3 ligands, and took 3 from other atoms.", "r²SCAN+rVV10": 5.02, "RPBE": 2.15, "rev-vdW-DF2": 3.99, "HSE06": 3.73}, {"member": "5.2 per nm²", "note": "Bonds cut: 5 In–O and 4 Zn–F. It had 1 of its 3 ligands, and took 2 from other atoms.", "r²SCAN+rVV10": 4.86, "RPBE": 2.34, "rev-vdW-DF2": 3.82, "HSE06": 3.75}, {"member": "6.9 per nm²", "note": "Bonds cut: 6 In–O and 3 Zn–F. It had none of its 3 ligands, and took 3 from other atoms. With the rest in its lowest known form it would be 4.66 eV in r²SCAN+rVV10.", "r²SCAN+rVV10": 5.53, "RPBE": 2.99, "rev-vdW-DF2": 4.63, "HSE06": 4.5}], "agreement": {"margin": 0.03, "all methods": {"on_each_member's_sign": {"agree": 3, "disagree": 0}, "on_each_pair's_order": {"agree": 2, "disagree": 1}}, "RPBE against r²SCAN+rVV10": {"on_each_member's_sign": {"agree": 3, "disagree": 0}, "on_each_pair's_order": {"agree": 2, "disagree": 1}, "mean_difference": -2.64, "mean_absolute_difference_as_percent_of_the_mean_size": 51.5, "mean_absolute_difference_in_changes_between_members_as_percent_of_their_mean_size": 52.2}, "rev-vdW-DF2 against r²SCAN+rVV10": {"on_each_member's_sign": {"agree": 3, "disagree": 0}, "on_each_pair's_order": {"agree": 3, "disagree": 0}, "mean_difference": -0.99, "mean_absolute_difference_as_percent_of_the_mean_size": 19.3, "mean_absolute_difference_in_changes_between_members_as_percent_of_their_mean_size": 20.9}, "HSE06 against r²SCAN+rVV10": {"on_each_member's_sign": {"agree": 3, "disagree": 0}, "on_each_pair's_order": {"agree": 2, "disagree": 0, "too_close_to_tell": 1}, "mean_difference": -1.14, "mean_absolute_difference_as_percent_of_the_mean_size": 22.3, "mean_absolute_difference_in_changes_between_members_as_percent_of_their_mean_size": 38.8}}}, {"quantity": "the energy to take off GaF₃(g), in eV", "methods_and_checks": ["r²SCAN+rVV10. Each value is one local removal from the lowest structure that a search found, with ligands from within 5 Å. What stays behind was only relaxed, so a value is an upper bound, and can jump by several eV between members with the atom that was within reach and how well its hole heals. All the methods share those structures, so their agreement doesn't make such a jump a trend in etching. None has been checked against a measurement. RPBE, rev-vdW-DF2 and HSE06 are single points on the r²SCAN+rVV10 structures and lattice, and of those only rev-vdW-DF2 has dispersion. The cell keeps the untreated lattice, so a modified layer can be strained. Energies have no zero-point, thermal or spin–orbit terms, and none is a barrier."], "members": [{"member": "3.4 per nm²", "note": "Bonds cut: 4 Ga–O, 1 In–F and 3 Ga–F. It had none of its 3 ligands, and took 3 from other atoms.", "r²SCAN+rVV10": 4.91, "RPBE": 2.34, "rev-vdW-DF2": 4.06, "HSE06": 3.76}, {"member": "5.2 per nm²", "note": "Bonds cut: 3 Ga–O, 2 Ga–F and 2 Zn–F. It had 1 of its 3 ligands, and took 2 from other atoms. With the rest in its lowest known form it would be 4.26 eV in r²SCAN+rVV10.", "r²SCAN+rVV10": 4.98, "RPBE": 2.56, "rev-vdW-DF2": 4.0, "HSE06": 4.01}, {"member": "6.9 per nm²", "note": "Bonds cut: 2 Ga–O and 1 Zn–F. It had 2 of its 3 ligands, and took 1 from other atoms.", "r²SCAN+rVV10": 4.04, "RPBE": 2.26, "rev-vdW-DF2": 3.44, "HSE06": 3.41}], "agreement": {"margin": 0.03, "all methods": {"on_each_member's_sign": {"agree": 3, "disagree": 0}, "on_each_pair's_order": {"agree": 2, "disagree": 1}}, "RPBE against r²SCAN+rVV10": {"on_each_member's_sign": {"agree": 3, "disagree": 0}, "on_each_pair's_order": {"agree": 3, "disagree": 0}, "mean_difference": -2.26, "mean_absolute_difference_as_percent_of_the_mean_size": 48.6, "mean_absolute_difference_in_changes_between_members_as_percent_of_their_mean_size": 84.0}, "rev-vdW-DF2 against r²SCAN+rVV10": {"on_each_member's_sign": {"agree": 3, "disagree": 0}, "on_each_pair's_order": {"agree": 2, "disagree": 1}, "mean_difference": -0.81, "mean_absolute_difference_as_percent_of_the_mean_size": 17.4, "mean_absolute_difference_in_changes_between_members_as_percent_of_their_mean_size": 40.4}, "HSE06 against r²SCAN+rVV10": {"on_each_member's_sign": {"agree": 3, "disagree": 0}, "on_each_pair's_order": {"agree": 3, "disagree": 0}, "mean_difference": -0.917, "mean_absolute_difference_as_percent_of_the_mean_size": 19.7, "mean_absolute_difference_in_changes_between_members_as_percent_of_their_mean_size": 55.3}}}]}